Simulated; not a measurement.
{"material": "amorphous Si₇₇Mg₁₃Al₁₀ oxide", "family": "silicate, aluminate and oxynitride glasses", "design": {"Al": 10, "Mg": 13, "Sr": 0, "La": 0, "Y": 0, "Sc": 0, "Ta": 0, "Ti": 0, "nitrogen": 0}, "nominal_atomic_percent": {"Si": 27.3, "Mg": 4.61, "Al": 3.55, "O": 64.54}, "method": "One small cell of this glass, which a learned potential quenched from the melt. r²SCAN in the DFT code relaxed the atoms without spin, in a cell whose volume the potential had set, and HSE06 was run on the result. A gap lies between a cell's highest filled and lowest empty levels at Γ, so tail and defect states count. The formation energy is from the elements' crystals and O₂ and N₂ molecules, with no correction. The quench is many orders of magnitude faster than any real melt's, and the glass has no hydrogen or pores, so a deposited film may be denser or lighter. This composition may crystallise or unmix when it is really melted.", "check_against_measurements": "None of these values has been checked against measurements.", "atoms_in_the_cell": {"Al": 2, "Mg": 4, "O": 51, "Si": 22}, "shows_crystalline_order": false, "formation_energy_ev_per_atom": -2.932, "r2scan_gap_ev": 4.788, "hse06_gap_ev": 5.888, "relaxation": {"converged": true, "steps": 8, "energy_change_ev": -0.093, "largest_force_left_ev_per_angstrom": 0.014}, "structure_from_the_learned_potential": {"cubic_cell_side_angstrom": 10.49, "positions_angstrom": {"Al": [[4.478, 8.498, 7.836], [8.086, 6.612, 5.361]], "Mg": [[6.206, 5.4, 3.499], [2.572, 6.709, 8.634], [8.11, 4.533, 7.923], [5.604, 8.318, 4.866]], "O": [[0.449, 9.549, 9.308], [4.619, 9.446, 6.166], [7.507, 2.212, 5.184], [5.167, 5.253, 1.952], [1.357, 3.303, 5.926], [9.094, 9.001, 3.125], [7.358, 0.217, 6.699], [7.271, 2.828, 7.693], [9.66, 3.669, 4.404], [8.863, 5.436, 1.004], [3.194, 8.362, 2.082], [2.976, 9.109, 8.527], [7.327, 3.627, 3.057], [2.492, 10.288, 0.38], [9.105, 6.001, 6.782], [5.828, 2.865, 1.024], [0.535, 3.858, 0.929], [7.467, 4.911, 5.199], [7.635, 6.858, 3.613], [0.72, 7.693, 2.556], [1.26, 5.818, 5.795], [5.185, 1.605, 6.487], [2.205, 5.803, 1.675], [1.6, 3.81, 3.311], [8.584, 2.803, 0.944], [4.511, 7.123, 9.267], [6.474, 9.094, 3.152], [2.828, 0.708, 5.441], [5.155, 0.514, 4.155], [0.618, 1.515, 4.221], [9.93, 7.433, 5.02], [7.117, 1.063, 2.335], [4.898, 4.606, 9.859], [3.644, 4.615, 6.015], [1.835, 7.735, 10.464], [7.651, 7.775, 1.142], [7.101, 6.11, 9.56], [3.237, 3.519, 1.183], [0.928, 9.464, 4.533], [5.737, 5.554, 7.488], [8.835, 9.007, 7.829], [9.431, 7.373, 9.785], [9.402, 4.207, 9.269], [2.048, 4.939, 8.117], [6.159, 8.867, 8.217], [5.25, 6.413, 4.917], [3.739, 7.121, 6.9], [7.279, 8.116, 5.945], [2.51, 0.295, 2.896], [4.808, 10.428, 1.638], [0.546, 7.566, 7.66]], "Si": [[7.766, 8.17, 2.692], [8.062, 3.561, 4.541], [1.877, 4.214, 1.756], [5.518, 5.891, 9.109], [10.46, 8.425, 3.784], [0.048, 6.658, 6.392], [8.25, 6.646, 0.124], [7.355, 9.186, 7.214], [2.096, 4.602, 6.569], [4.611, 5.885, 6.296], [3.273, 9.975, 1.755], [5.909, 0.123, 2.799], [7.225, 2.596, 1.766], [0.696, 3.11, 4.458], [1.982, 9.266, 9.753], [10.005, 8.382, 8.69], [4.422, 0.478, 5.622], [1.99, 7.37, 1.593], [9.509, 4.041, 0.337], [6.838, 1.763, 6.624], [4.756, 4.117, 0.931], [1.732, 0.371, 4.297]]}}, "structure_relaxed_by_dft": {"cubic_cell_side_angstrom": 10.49, "positions_angstrom": {"Al": [[4.484, 8.488, 7.872], [8.064, 6.604, 5.361]], "Mg": [[6.187, 5.386, 3.505], [2.588, 6.688, 8.675], [8.148, 4.491, 7.944], [5.617, 8.33, 4.875]], "O": [[0.431, 9.539, 9.327], [4.649, 9.454, 6.182], [7.509, 2.201, 5.157], [5.16, 5.261, 1.955], [1.353, 3.315, 5.947], [9.098, 8.991, 3.117], [7.334, 0.223, 6.695], [7.274, 2.833, 7.673], [9.668, 3.669, 4.403], [8.863, 5.431, 1.008], [3.175, 8.387, 2.101], [2.952, 9.088, 8.536], [7.334, 3.625, 3.034], [2.463, 10.292, 0.38], [9.085, 5.993, 6.766], [5.832, 2.88, 1.02], [0.545, 3.873, 0.945], [7.465, 4.897, 5.165], [7.624, 6.86, 3.606], [0.712, 7.68, 2.551], [1.247, 5.82, 5.8], [5.19, 1.627, 6.442], [2.23, 5.803, 1.694], [1.614, 3.806, 3.327], [8.594, 2.805, 0.916], [4.51, 7.13, 9.287], [6.478, 9.089, 3.112], [2.84, 0.694, 5.438], [5.144, 0.452, 4.135], [0.617, 1.524, 4.239], [9.928, 7.436, 5.015], [7.115, 1.065, 2.312], [4.875, 4.623, 9.872], [3.629, 4.64, 5.998], [1.844, 7.729, 10.482], [7.663, 7.773, 1.126], [7.1, 6.089, 9.575], [3.243, 3.519, 1.204], [0.941, 9.471, 4.503], [5.719, 5.558, 7.502], [8.824, 9.022, 7.843], [9.432, 7.353, 9.774], [9.452, 4.223, 9.272], [2.051, 4.945, 8.127], [6.167, 8.851, 8.226], [5.268, 6.423, 4.94], [3.727, 7.126, 6.921], [7.289, 8.123, 5.947], [2.512, 0.337, 2.889], [4.796, 10.432, 1.609], [0.523, 7.558, 7.656]], "Si": [[7.774, 8.162, 2.675], [8.064, 3.546, 4.511], [1.888, 4.208, 1.772], [5.517, 5.895, 9.122], [10.462, 8.419, 3.778], [0.033, 6.648, 6.392], [8.252, 6.63, 0.117], [7.348, 9.197, 7.218], [2.1, 4.613, 6.59], [4.595, 5.902, 6.313], [3.254, 9.992, 1.749], [5.905, 0.118, 2.764], [7.235, 2.6, 1.741], [0.705, 3.121, 4.478], [1.962, 9.258, 9.756], [9.994, 8.382, 8.682], [4.438, 0.47, 5.622], [1.999, 7.363, 1.608], [9.528, 4.048, 0.332], [6.841, 1.776, 6.608], [4.757, 4.126, 0.934], [1.739, 0.385, 4.299]]}}, "run_times": ["a learned potential's quench at 7 K/ps in LAMMPS, 4 melts to a run, 4 runs (398 to 400 atoms): 3,305 to 3,968 s each on 4 vCPUs (AMD EPYC, Intel Xeon).", "a learned potential's quench of 6 small cells in LAMMPS (79 atoms): 277 s on 4 vCPUs (AMD EPYC).", "r²SCAN relaxation, 6 runs (79 atoms): 22 to 56 s each on 16 vCPUs (AMD EPYC, Intel Xeon).", "r²SCAN single point, 6 runs (79 atoms): 6 to 20 s each on 16 vCPUs (AMD EPYC, Intel Xeon).", "HSE06 single point, 6 runs (79 atoms): 12 to 23 s each on 16 vCPUs (AMD EPYC, Intel Xeon)."]}